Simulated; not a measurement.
{"material": "Fd-3m Si(110) on F-43m YNiBi(110)", "family": "junctions of semiconductors and insulators", "design": {"substrate": "YNiBi", "film": "Si", "fit": 1}, "method": "One abrupt interface between two stoichiometric slabs in vacuum, at 0 K, with the film strained to the substrate. Indices are on the axes of each space group's standard setting. Each crystal was relaxed beforehand in r²SCAN+rVV10 in VASP. The learned potential PET-MAD ranked its faces and endings, and with D3 chose the arrangement, and but for magnetic metals and some other magnets set the film's thinning and inner displacements and each slab's far face, which DFT holds as they are. r²SCAN+rVV10 in our DFT code (PAW, 480 eV, dipole correction) relaxed up to 6 Å on each side of the interface, and the same atoms of each slab alone, for up to three pairs of endings. The values are those of the pair with the highest work of separation less the cost of its two cuts, which is the potential's less what the bare slabs gain in DFT. Band edges are those of the unstrained bulk crystals in HSE06, plus any spin–orbit shift from r²SCAN in VASP, lined up by the atoms' potentials in each slab's middle, and followed to the interface along any field there.", "check_against_measurements": {"summary": "The valence offsets were compared with published measurements on 103 pairs, whatever face was measured, and the conduction offsets on 40, many of them derived from measured gaps. They were 0.91 and 0.93 eV off (root mean square). Half of the valence offsets were within 0.38 eV, but 19 missed by over 1 eV, and the worst by 3.9 eV. Sorted afterwards, those with a face that is said to be made neutral by a partly filled plane, or with a warning of a field, did no better than predicting no change, and those with a gap of over 6 eV were about 1.2 eV off. The work and the dipole are unchecked. About a fifth of the library was added after this comparison: most of its magnets, ordered alloys and semimetals, every crystal of over 24 atoms, and those with Pr, Nd or a noble gas.", "properties": {"valence offset": {"bar": "missed, with a mean error in a change of 0.92 eV, against a bar of 0.35 and 1.76 for predicting no change", "least_change_taken_as_resolved": "0.95 eV"}, "conduction offset": {"bar": "missed, with a mean error in a change of 0.70 eV, against a bar of 0.35 and 1.42 for predicting no change", "least_change_taken_as_resolved": "0.95 eV"}}}, "known_limit": "Our DFT code often warns that a k-mesh, which is shifted off Γ, lacks the crystal's symmetry. For 107 bulk crystals with that warning, the HSE06 gaps were within 0.1 eV of VASP's. Its effect on the slabs is untested.", "warnings": ["Spin–orbit coupling may close or invert YNiBi's gap, which these edges don't allow for, so they may be out by a few tenths of an eV.", "Nothing tests how far the two crystals would react in time, or whether this interface could be grown. Other faces, endings or oxygen contents can give very different values."], "caution": "Some of these results are doubtful; see the notes after them.", "substrate": {"formula": "YNiBi", "space_group": "F-43m", "lattice_lengths_A": [6.427, 6.427, 6.427], "face": "(110)", "cells_in_the_ending": 1, "outer_planes_before_relaxing": "YNiBi, YNiBi at 2.3 Å", "on_the_relaxed_bare_face": "each element's outermost atom lies at a depth of 0.0 Å for Bi, 0.2 Å for Y and 0.4 Å for Ni", "hse06_gap_eV": 0.22, "r2scan_rvv10_gap_without_spin_orbit_coupling_eV": 0.3, "spin_orbit_coupling_included": true, "bare_ionisation_energy_eV": 3.68, "bare_electron_affinity_eV": 3.46}, "film": {"formula": "Si", "space_group": "Fd-3m", "lattice_lengths_A": [5.431, 5.431, 5.431], "face": "(110)", "cells_in_the_ending": 1, "outer_planes_before_relaxing": "Si₂, Si₂ at 1.9 Å", "note": "The lattice lengths are the unstrained crystal's, and the bare levels the strained film's.", "hse06_gap_eV": 1.12, "r2scan_rvv10_gap_without_spin_orbit_coupling_eV": 0.72, "spin_orbit_coupling_included": false, "bare_ionisation_energy_eV": 5.45, "bare_electron_affinity_eV": 4.33}, "fit": "3 cells of Si(110) on 2 of YNiBi(110), with [1-1-2] along [001], in 58.4 Å² and 138 atoms; the film is strained by −3.4% and −3.4% in the plane and +2.3% along its normal", "values": {"valence_offset_eV": -0.17, "conduction_offset_eV": 0.73, "work_of_separation_J_per_m2": 2.05, "shortest_distance_across_A": 2.3, "interface_dipole_eV": 1.6, "alignment": "straddling (type I), with the lower conduction edge in YNiBi and the higher valence edge in YNiBi"}, "standard_errors": {}, "definitions": {"valence_offset_eV": "The film's valence edge less the substrate's.", "conduction_offset_eV": "The film's conduction edge less the substrate's.", "work_of_separation_J_per_m2": "The energy to part the interface into two relaxed slabs, with the film still strained.", "shortest_distance_across_A": "The shortest distance between an atom of the substrate and one of the film.", "interface_dipole_eV": "How far joining raises the film's levels against the substrate's, from where a common vacuum level puts them."}, "search": ["the learned potential PET-MAD, with D3's dispersion, relaxed 32 placings, and has a work of separation of 2.06 J/m² for this one", "YNiBi ends, before relaxing and in one cell of its face, in YNiBi, YNiBi at 2.3 Å", "Si ends, before relaxing and in one cell of its face, in Si₂, Si₂ at 1.9 Å", "the far face of Si, away from the interface, is capped with hydrogen, which the count of atoms includes"], "other_endings": [], "bonding": "shortest distance across 2.30 Å (Si–Ni, the film's atom first); contacts within 1.17 times their covalent radii and 0.7 Å of both atoms' shortest: Si–Ni 6.8 per nm² at 2.30–2.45 Å, Si–Y 8.6 per nm² at 2.75–3.37 Å, Si–Bi 3.4 per nm² at 2.79–2.80 Å", "structure": {"cell_A": [[0.0, 6.427, 0.0], [-9.09, 0.0, 0.0], [0.0, 0.0, 60.48]], "symbols": "Y Ni Bi Y Ni Bi Y Ni Bi Y Ni Bi Y Ni Bi Y Ni Bi Y Ni Bi Y Ni Bi Y Ni Bi Y Ni Bi Y Ni Bi Y Ni Bi Y Ni Bi Y Ni Bi Y Ni Bi Y Ni Bi Y Ni Bi Y Ni Bi Y Ni Bi Y Ni Bi Si Si Si Si Si Si Si Si Si Si Si Si Si Si Si Si Si Si Si Si Si Si Si Si H H Si Si Si Si Si Si Si Si Si Si Si Si Si Si Si Si Si Si Si Si Si Si Si Si H H Si Si Si Si Si Si Si Si Si Si Si Si Si Si Si Si Si Si Si Si Si Si Si Si H H", "substrate_atoms": 60, "positions_from_the_learned_potential_A": [[-2.28, 3.21, 7.56], [-4.55, 1.53, 7.72], [-2.27, 0.04, 7.39], [-4.55, 6.43, 9.78], [-2.27, 4.82, 9.77], [-4.55, 3.23, 9.8], [-2.27, 3.21, 12.08], [-4.54, 1.61, 12.08], [-2.27, 0.0, 12.08], [-4.54, 0.0, 14.35], [-2.27, 4.82, 14.35], [-4.54, 3.21, 14.35], [-2.27, 3.21, 16.62], [-4.54, 1.61, 16.62], [-2.27, 0.0, 16.62], [-4.54, 0.0, 18.9], [-2.27, 4.82, 18.9], [-4.54, 3.21, 18.9], [-2.27, 3.21, 21.17], [-4.54, 1.61, 21.17], [-2.27, 0.0, 21.17], [-4.5, 0.01, 23.45], [-2.27, 4.83, 23.44], [-4.55, 3.22, 23.43], [-2.31, 3.29, 25.68], [-4.5, 1.63, 25.73], [-2.27, 0.04, 25.86], [-4.84, 0.08, 28.03], [-2.2, 4.9, 28.75], [-4.38, 3.32, 28.05], [-6.82, 3.21, 7.56], [-0.0, 1.53, 7.72], [-6.82, 0.04, 7.39], [-0.0, 6.43, 9.78], [-6.82, 4.82, 9.77], [-0.0, 3.23, 9.8], [-6.82, 3.21, 12.08], [0.0, 1.61, 12.08], [-6.82, 0.0, 12.08], [0.0, 0.0, 14.35], [-6.82, 4.82, 14.35], [0.0, 3.21, 14.35], [-6.82, 3.21, 16.62], [0.0, 1.61, 16.62], [-6.82, 0.0, 16.62], [0.0, 0.0, 18.9], [-6.82, 4.82, 18.9], [0.0, 3.21, 18.9], [-6.82, 3.21, 21.17], [0.0, 1.61, 21.17], [-6.82, 0.0, 21.17], [-0.04, 6.42, 23.44], [-6.81, 4.81, 23.43], [-9.08, 3.21, 23.44], [-6.78, 3.2, 25.73], [-0.04, 1.58, 25.66], [-6.82, 6.42, 25.63], [-8.68, 0.13, 28.13], [-6.79, 4.65, 28.03], [-0.12, 3.29, 27.84], [-7.36, 0.78, 51.91], [-0.56, 0.74, 51.92], [-7.35, 4.0, 49.95], [-6.62, 1.81, 49.95], [-7.36, 0.78, 48.0], [-0.56, 0.74, 48.0], [-7.36, 3.99, 46.04], [-6.62, 1.81, 46.04], [-7.36, 0.78, 44.08], [-0.56, 0.74, 44.08], [-7.36, 3.99, 42.11], [-6.62, 1.81, 42.11], [-7.36, 0.78, 40.15], [-0.56, 0.74, 40.15], [-7.36, 3.99, 38.19], [-6.62, 1.81, 38.19], [-7.36, 0.78, 36.22], [-0.56, 0.74, 36.22], [-7.35, 4.0, 34.23], [-6.62, 1.81, 34.25], [-7.32, 0.8, 32.26], [-0.52, 0.76, 32.4], [-7.28, 4.07, 30.2], [-6.82, 1.69, 30.15], [-6.82, 1.54, 53.09], [-1.1, 6.42, 53.09], [-1.3, 2.92, 51.91], [-3.59, 2.89, 51.92], [-1.29, 6.14, 49.95], [-0.56, 3.95, 49.95], [-1.3, 2.92, 48.0], [-3.59, 2.88, 48.0], [-1.3, 6.13, 46.04], [-0.56, 3.95, 46.04], [-1.3, 2.92, 44.08], [-3.59, 2.88, 44.08], [-1.3, 6.13, 42.11], [-0.56, 3.95, 42.11], [-1.3, 2.92, 40.15], [-3.59, 2.88, 40.15], [-1.3, 6.13, 38.19], [-0.56, 3.95, 38.19], [-1.3, 2.92, 36.22], [-3.59, 2.88, 36.22], [-1.31, 6.12, 34.3], [-0.57, 3.95, 34.26], [-1.31, 2.92, 32.29], [-3.61, 2.86, 32.28], [-1.21, 6.39, 30.36], [-0.55, 4.14, 30.44], [-0.76, 3.68, 53.09], [-4.13, 2.13, 53.09], [-4.33, 5.07, 51.91], [-6.62, 5.03, 51.92], [-4.32, 1.85, 49.95], [-3.59, 6.09, 49.95], [-4.33, 5.06, 48.0], [-6.62, 5.03, 48.0], [-4.33, 1.85, 46.04], [-3.59, 6.1, 46.04], [-4.33, 5.06, 44.08], [-6.62, 5.02, 44.08], [-4.33, 1.85, 42.11], [-3.59, 6.1, 42.11], [-4.33, 5.06, 40.15], [-6.62, 5.02, 40.15], [-4.33, 1.85, 38.19], [-3.59, 6.1, 38.19], [-4.33, 5.06, 36.22], [-6.62, 5.02, 36.22], [-4.33, 1.84, 34.26], [-3.6, 6.09, 34.28], [-4.32, 5.05, 32.32], [-6.62, 5.03, 32.25], [-4.49, 1.77, 30.4], [-3.44, 6.04, 30.41], [-3.79, 5.82, 53.09], [-7.16, 4.27, 53.09]], "relaxed_positions_A": [[-2.28, 3.21, 7.56], [-4.55, 1.53, 7.72], [-2.27, 0.04, 7.39], [-4.55, 6.43, 9.78], [-2.27, 4.82, 9.77], [-4.55, 3.23, 9.8], [-2.27, 3.21, 12.08], [-4.54, 1.61, 12.08], [-2.27, 0.0, 12.08], [-4.54, 0.0, 14.35], [-2.27, 4.82, 14.35], [-4.54, 3.21, 14.35], [-2.27, 3.21, 16.62], [-4.54, 1.61, 16.62], [-2.27, 0.0, 16.62], [-4.54, 0.0, 18.9], [-2.27, 4.82, 18.9], [-4.54, 3.21, 18.9], [-2.27, 3.21, 21.17], [-4.54, 1.61, 21.17], [-2.27, 0.0, 21.17], [-4.5, 0.02, 23.46], [-2.27, 4.83, 23.42], [-4.56, 3.23, 23.43], [-2.29, 3.28, 25.66], [-4.53, 1.64, 25.75], [-2.27, 0.04, 25.84], [-4.82, 0.05, 28.04], [-2.19, 4.85, 28.78], [-4.36, 3.3, 28.04], [-6.82, 3.21, 7.56], [-0.0, 1.53, 7.72], [-6.82, 0.04, 7.39], [-0.0, 6.43, 9.78], [-6.82, 4.82, 9.77], [-0.0, 3.23, 9.8], [-6.82, 3.21, 12.08], [0.0, 1.61, 12.08], [-6.82, 0.0, 12.08], [0.0, 0.0, 14.35], [-6.82, 4.82, 14.35], [0.0, 3.21, 14.35], [-6.82, 3.21, 16.62], [0.0, 1.61, 16.62], [-6.82, 0.0, 16.62], [0.0, 0.0, 18.9], [-6.82, 4.82, 18.9], [0.0, 3.21, 18.9], [-6.82, 3.21, 21.17], [0.0, 1.61, 21.17], [-6.82, 0.0, 21.17], [-0.04, 6.43, 23.45], [-6.81, 4.82, 23.44], [-9.07, 3.21, 23.44], [-6.78, 3.18, 25.74], [-0.01, 1.58, 25.68], [-6.81, 6.4, 25.64], [-8.7, 0.12, 28.14], [-6.77, 4.68, 28.0], [-0.11, 3.28, 27.83], [-7.36, 0.76, 51.92], [-0.57, 0.72, 51.92], [-7.36, 3.97, 49.96], [-6.63, 1.79, 49.96], [-7.36, 0.75, 48.0], [-0.57, 0.72, 48.0], [-7.36, 3.97, 46.04], [-6.63, 1.79, 46.04], [-7.36, 0.75, 44.08], [-0.57, 0.72, 44.08], [-7.36, 3.97, 42.12], [-6.63, 1.79, 42.12], [-7.36, 0.75, 40.15], [-0.57, 0.72, 40.15], [-7.36, 3.97, 38.19], [-6.63, 1.79, 38.19], [-7.36, 0.75, 36.22], [-0.57, 0.72, 36.22], [-7.36, 3.99, 34.23], [-6.63, 1.8, 34.25], [-7.3, 0.8, 32.25], [-0.5, 0.73, 32.4], [-7.28, 4.11, 30.17], [-6.88, 1.73, 30.11], [-6.83, 1.51, 53.09], [-1.11, 6.39, 53.09], [-1.3, 2.9, 51.92], [-3.6, 2.86, 51.92], [-1.3, 6.11, 49.96], [-0.57, 3.93, 49.96], [-1.3, 2.9, 48.0], [-3.6, 2.86, 48.0], [-1.3, 6.11, 46.04], [-0.57, 3.93, 46.04], [-1.3, 2.9, 44.08], [-3.6, 2.86, 44.08], [-1.3, 6.11, 42.12], [-0.57, 3.93, 42.12], [-1.3, 2.9, 40.15], [-3.6, 2.86, 40.15], [-1.3, 6.11, 38.19], [-0.57, 3.93, 38.19], [-1.3, 2.9, 36.22], [-3.6, 2.86, 36.22], [-1.31, 6.1, 34.29], [-0.57, 3.92, 34.25], [-1.31, 2.89, 32.26], [-3.62, 2.83, 32.27], [-1.27, 6.43, 30.33], [-0.54, 4.15, 30.44], [-0.77, 3.66, 53.09], [-4.14, 2.11, 53.09], [-4.33, 5.04, 51.92], [-6.63, 5.01, 51.92], [-4.33, 1.83, 49.96], [-3.6, 6.07, 49.96], [-4.33, 5.04, 48.0], [-6.63, 5.0, 48.0], [-4.33, 1.82, 46.04], [-3.6, 6.07, 46.04], [-4.33, 5.04, 44.08], [-6.63, 5.0, 44.08], [-4.33, 1.82, 42.12], [-3.6, 6.07, 42.12], [-4.33, 5.04, 40.15], [-6.63, 5.0, 40.15], [-4.33, 1.82, 38.19], [-3.6, 6.07, 38.19], [-4.33, 5.04, 36.22], [-6.63, 5.0, 36.22], [-4.34, 1.82, 34.26], [-3.6, 6.07, 34.28], [-4.35, 5.03, 32.34], [-6.64, 5.01, 32.25], [-4.56, 1.77, 30.38], [-3.48, 6.04, 30.45], [-3.8, 5.8, 53.09], [-7.17, 4.25, 53.09]], "largest_force_eV_per_A": 0.019}, "notes_on_the_results": {"warnings": ["Alone, the slab of Si has states deep in its gap, as a face that isn't fully reconstructed does. Its bare levels, the dipole and the work may therefore be far from a real surface's, and so may the line-up where the crystals hardly bond.", "The joined cell has next to no gap in r²SCAN, so the offsets depend on how the states there are filled."]}, "run_times": ["structure search with the learned potential PET-MAD and D3 (138 atoms): 337 s on 16 vCPUs (AMD EPYC).", "r²SCAN+rVV10 potentials and edges of a bulk crystal in our DFT code, 2 runs (2 to 3 atoms): 5 to 10 s each on 16 vCPUs (AMD EPYC, Intel Xeon).", "HSE06 band edges of a bulk crystal in our DFT code, 2 runs (2 to 3 atoms): 6 to 12 s each on 16 vCPUs (AMD EPYC, Intel Xeon).", "r²SCAN+rVV10 relaxation of a slab in our DFT code, 3 runs (60 to 138 atoms): 147 to 500 s each on 16 vCPUs (AMD EPYC, Intel Xeon).", "r²SCAN+rVV10 single point of a slab in our DFT code, 3 runs (60 to 138 atoms): 46 to 293 s each on 16 vCPUs (Intel Xeon)."]}